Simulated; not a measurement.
{"material": "Pm-3m TlCl(110) on P-4m2 Ga₂AsP(100) [zincblende (110)]", "family": "junctions of semiconductors and insulators", "design": {"substrate": "Ga2AsP", "film": "TlCl", "fit": 1}, "method": "One abrupt interface between two stoichiometric slabs in vacuum, at 0 K, with the film strained to the substrate. Indices are on the axes of each space group's standard setting. Each crystal was relaxed beforehand in r²SCAN+rVV10 in VASP. The learned potential PET-MAD ranked its faces and endings, and with D3 chose the arrangement, and but for magnetic metals and some other magnets set the film's thinning and inner displacements and each slab's far face, which DFT holds as they are. r²SCAN+rVV10 in our DFT code (PAW, 480 eV, dipole correction) relaxed up to 6 Å on each side of the interface, and the same atoms of each slab alone, for up to three pairs of endings. The values are those of the pair with the highest work of separation less the cost of its two cuts, which is the potential's less what the bare slabs gain in DFT. Band edges are those of the unstrained bulk crystals in HSE06, plus any spin–orbit shift, lined up by the atoms' potentials in each slab's middle, and followed to the interface along any field there. The spin–orbit shifts of TlCl are HSE06's own, on that build. They're how far the whole zone's edges move, against the mean potential, when the coupling is turned on. The spin–orbit shifts of Ga₂AsP are from r²SCAN in VASP.", "check_against_measurements": {"summary": "The valence offsets were compared with published measurements on 103 pairs, whatever face was measured, and the conduction offsets on 40, many of them derived from measured gaps. They were 0.91 and 0.93 eV off (root mean square). Half of the valence offsets were within 0.38 eV, but 19 missed by over 1 eV, and the worst by 3.9 eV. Sorted afterwards, those with a face that is said to be made neutral by a partly filled plane, or with a warning of a field, did no better than predicting no change, and those with a gap of over 6 eV were about 1.2 eV off. The work and the dipole are unchecked. About a fifth of the library was added after this comparison: most of its magnets, ordered alloys and semimetals, every crystal of over 24 atoms, and those with Pr, Nd or a noble gas.", "properties": {"valence offset": {"bar": "missed, with a mean error in a change of 0.92 eV, against a bar of 0.35 and 1.76 for predicting no change", "least_change_taken_as_resolved": "0.95 eV"}, "conduction offset": {"bar": "missed, with a mean error in a change of 0.70 eV, against a bar of 0.35 and 1.42 for predicting no change", "least_change_taken_as_resolved": "0.95 eV"}}}, "warnings": ["Under this face, Ga₂AsP's ordered cell has planes with unlike shares of As and P, where a random alloy's are alike. So its bare levels and the values belong to this ordering and ending, and needn't be the alloy's.", "Ga₂AsP is a small ordered cell, which stands for a crystal whose mixed atoms are usually disordered. Its gap and band edges may differ from a random one's by a few tenths of an eV.", "Nothing tests how far the two crystals would react in time, or whether this interface could be grown. Other faces, endings or oxygen contents can give very different values."], "caution": "Some of these results are doubtful; see the notes after them.", "substrate": {"formula": "Ga2AsP", "space_group": "P-4m2", "lattice_lengths_A": [3.912, 3.912, 5.561], "face": "(100)", "cells_in_the_ending": 1, "outer_planes_before_relaxing": "GaP, GaAs at 2.0 Å", "on_the_relaxed_bare_face": "each element's outermost atom lies at a depth of 0.0 Å for P, 0.5 Å for Ga and 2.1 Å for As", "hse06_gap_eV": 1.76, "r2scan_rvv10_gap_without_spin_orbit_coupling_eV": 1.45, "spin_orbit_coupling_included": true, "bare_ionisation_energy_eV": 5.4, "bare_electron_affinity_eV": 3.64}, "film": {"formula": "TlCl", "space_group": "Pm-3m", "lattice_lengths_A": [3.796, 3.796, 3.796], "face": "(110)", "cells_in_the_ending": 1, "outer_planes_before_relaxing": "TlCl, TlCl at 2.7 Å", "on_the_relaxed_bare_face": "each element's outermost atom lies at a depth of 0.0 Å for Tl and 0.0 Å for Cl", "note": "The lattice lengths are the unstrained crystal's, and the bare levels the strained film's.", "hse06_gap_eV": 2.22, "r2scan_rvv10_gap_without_spin_orbit_coupling_eV": 2.37, "spin_orbit_coupling_included": true, "bare_ionisation_energy_eV": 6.04, "bare_electron_affinity_eV": 3.82}, "fit": "1 cell of TlCl(110) on 1 of Ga₂AsP(100), with [001] along [010], in 21.8 Å² and 38 atoms; the film is strained by +3.6% and +3.1% in the plane and −2.8% along its normal", "values": {"valence_offset_eV": -1.85, "conduction_offset_eV": -1.39, "work_of_separation_J_per_m2": 0.7, "shortest_distance_across_A": 2.42, "interface_dipole_eV": -1.21, "alignment": "staggered (type II), with the lower conduction edge in TlCl and the higher valence edge in Ga₂AsP"}, "standard_errors": {}, "definitions": {"valence_offset_eV": "The film's valence edge less the substrate's.", "conduction_offset_eV": "The film's conduction edge less the substrate's.", "work_of_separation_J_per_m2": "The energy to part the interface into two relaxed slabs, with the film still strained.", "shortest_distance_across_A": "The shortest distance between an atom of the substrate and one of the film.", "interface_dipole_eV": "How far joining raises the film's levels against the substrate's, from where a common vacuum level puts them."}, "search": ["the learned potential PET-MAD, with D3's dispersion, relaxed 32 placings of 2 pairs of endings, and has a work of separation of 0.68 J/m² for this one", "Ga₂AsP ends, before relaxing and in one cell of its face, in GaP, GaAs at 2.0 Å", "TlCl ends, before relaxing and in one cell of its face, in TlCl, TlCl at 2.7 Å", "Ga₂AsP's indices are on its ordered cell's axes, and its (100) is the (110) face of its parent zincblende"], "other_endings": ["in the same DFT with Ga₂AsP ending in GaAs, GaP at 2.0 Å, which ranks 0.15 J/m² behind: valence offset −1.89 eV, conduction offset −1.43 eV, dipole −1.24 eV and work of separation 0.55 J/m², with a bare ionisation energy of 5.39 eV for Ga₂AsP and Cl–Ga nearest across (its joined cell's furthest atom, of Cl, moved 0.79 Å)"], "bonding": "shortest distance across 2.42 Å (Cl–Ga, the film's atom first); contacts within 1.17 times their covalent radii and 0.7 Å of both atoms' shortest: Cl–Ga 4.6 per nm² at 2.42 Å, Tl–P 4.6 per nm² at 2.87 Å", "structure": {"cell_A": [[3.912, 0.0, 0.0], [0.0, 5.561, 0.0], [0.0, 0.0, 53.76]], "symbols": "Ga As Ga P Ga As Ga P Ga As Ga P Ga As Ga P Ga As Ga P Ga As Ga P Tl Cl Tl Cl Tl Cl Tl Cl Tl Cl Tl Cl Tl Cl", "substrate_atoms": 24, "positions_from_the_learned_potential_A": [[1.96, 4.55, 7.42], [0.0, 0.17, 6.69], [0.01, 1.43, 8.81], [1.96, 2.78, 8.96], [1.96, 4.15, 10.91], [0.0, 0.04, 10.85], [0.0, 1.44, 12.84], [1.96, 2.78, 12.84], [1.96, 4.12, 14.79], [0.0, 0.0, 14.79], [0.0, 1.44, 16.75], [1.96, 2.78, 16.75], [1.96, 4.12, 18.7], [0.0, 0.0, 18.7], [0.0, 1.44, 20.66], [1.96, 2.78, 20.66], [1.96, 4.12, 22.62], [0.0, 0.0, 22.62], [3.91, 1.43, 24.59], [1.95, 2.77, 24.55], [1.95, 4.11, 26.5], [3.9, 5.54, 26.55], [3.9, 1.59, 28.37], [1.94, 2.86, 28.47], [1.9, 3.44, 47.07], [3.86, 0.67, 47.04], [1.92, 0.67, 44.52], [3.86, 3.45, 44.58], [1.91, 3.45, 41.76], [3.87, 0.67, 41.76], [1.91, 0.67, 39.15], [3.87, 3.45, 39.15], [1.91, 3.45, 36.54], [3.87, 0.67, 36.54], [1.89, 0.74, 33.9], [3.87, 3.32, 33.93], [1.92, 3.82, 31.18], [3.89, 0.67, 30.6]], "relaxed_positions_A": [[1.96, 4.55, 7.42], [0.0, 0.17, 6.69], [0.01, 1.43, 8.81], [1.96, 2.78, 8.96], [1.96, 4.15, 10.91], [0.0, 0.04, 10.85], [0.0, 1.44, 12.84], [1.96, 2.78, 12.84], [1.96, 4.12, 14.79], [0.0, 0.0, 14.79], [0.0, 1.44, 16.75], [1.96, 2.78, 16.75], [1.96, 4.12, 18.7], [0.0, 0.0, 18.7], [0.0, 1.44, 20.66], [1.96, 2.78, 20.66], [1.96, 4.12, 22.62], [0.0, 0.0, 22.62], [3.91, 1.44, 24.59], [1.95, 2.78, 24.56], [1.95, 4.12, 26.51], [3.91, 5.55, 26.56], [3.91, 1.6, 28.37], [1.95, 2.87, 28.49], [1.91, 3.36, 46.91], [3.87, 0.59, 46.88], [1.92, 0.59, 44.36], [3.87, 3.37, 44.42], [1.92, 3.37, 41.6], [3.87, 0.59, 41.6], [1.92, 0.59, 38.99], [3.87, 3.37, 38.99], [1.92, 3.37, 36.38], [3.87, 0.59, 36.38], [1.9, 0.71, 33.79], [3.88, 3.21, 33.89], [1.93, 3.85, 31.18], [3.9, 0.65, 30.6]], "largest_force_eV_per_A": 0.016}, "notes_on_the_results": {"warnings": ["The comparison with measurements had no search of the whole zone, and took every spin–orbit shift from r²SCAN, so it doesn't test how the edges of TlCl are found here."]}, "run_times": ["structure search with the learned potential PET-MAD and D3 (38 atoms): 115 s on 16 vCPUs (AMD EPYC).", "r²SCAN+rVV10 potentials and edges of a bulk crystal in our DFT code, 2 runs (2 to 4 atoms): 4 to 7 s each on 16 vCPUs (AMD EPYC, Intel Xeon).", "HSE06 band edges of a bulk crystal in our DFT code, 2 runs (2 to 4 atoms): 4 to 6 s each on 16 vCPUs (AMD EPYC).", "r²SCAN+rVV10 relaxation of a slab in our DFT code, 5 runs (14 to 38 atoms): 12 to 61 s each on 16 vCPUs (AMD EPYC).", "r²SCAN+rVV10 single point of a slab in our DFT code, 5 runs (14 to 38 atoms): 8 to 30 s each on 16 vCPUs (AMD EPYC, Intel Xeon).", "HSE06 band edges of Ga₂AsP, at listed points and over the zone, in our DFT code (4 atoms): 11 s on 16 vCPUs (Intel Xeon).", "HSE06 band edges of TlCl, at listed points and over the zone, in our DFT code (2 atoms): 6 s on 16 vCPUs (AMD EPYC).", "HSE06 band edges of TlCl over the zone, without and with spin–orbit coupling, each started from r²SCAN, in our DFT code (2 atoms): 19 s on 16 vCPUs (Intel Xeon)."]}